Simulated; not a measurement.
{"formula": "La3NiAl3Sn2", "space_group": "P-62m", "property": "Bader charges", "method": {"name": "r²SCAN, with Bader's analysis of the density", "program": "our DFT code", "known_error": "In our tests on over 100 crystals, our DFT code's and VASP's mean charges of an element differed by 0.01 e in the median, and by about 0.3 e at most, in perchlorates, where our DFT code's match a calculation with all the electrons."}, "notes": ["A Bader charge is not an oxidation state: in a salt it's usually smaller, and in an alloy it also counts how the atoms share the space.", "Our own script averages the atoms' charges, and gives any maximum of the density on a bond between two like atoms of a non-metal or metalloid to those atoms.", "Electrons between the atoms, as in an electride, count as an atom's unless the density has a maximum there.", "The values leave out spin–orbit coupling."], "structure": {"cell": {"a": 7.535, "c": 4.502}, "sites": [["La", "3f", 0.3835, 0, 0], ["Ni", "1a", 0, 0, 0], ["Al", "3g", 0.7891, 0, 0.5], ["Sn", "2d", "1/3", "2/3", 0.5]], "relaxed_in": "r²SCAN", "starting_structure": "a guess, made by putting other elements into a known structure and scaling its cell"}, "values": {"mean_charges_e": {"La": 1.32, "Ni": -1.33, "Al": 0.1, "Sn": -1.47}, "mean_basin_volumes_Å3": {"La": 23.7, "Ni": 21.5, "Al": 19.9, "Sn": 34.5}}, "ground_state": {"method": "r²SCAN", "program": "our DFT code", "energy_above_hull_meV_per_atom": 122, "magnetic_order": "none"}, "run_times": {"this_property": ["Our DFT code, r²SCAN single point with Bader charges (9 atoms, 539 k-points): 44 s on 4 vCPUs (AMD EPYC)."]}}